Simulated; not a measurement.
{"property": "ideal shear strength", "host": "ZrC", "host_structure": "rock-salt", "load": "shear on (0 0 1) along [1 1 0]", "series": ["Ideal strengths of rock-salt ZrC", "The ideal strength of rock-salt crystals in shear on (0 0 1) along [1 1 0]"], "definition": "The crystal's (0 0 1) planes, whose normal is z, are sheared evenly towards [1 1 0], which is x, with its atoms and the other five stresses relaxed. The ideal strength is the first peak of the true stress against the engineering strain, along a path that keeps the cell's periodicity and the symmetry that the load leaves. It is an upper bound for a crystal with no defects, and real ones usually fail far below it.", "method": "r²SCAN, PBEsol and RPBE each relaxed the crystal and followed its own path, in VASP 6.6.1 (a patched build), in a cell of 2 atoms with 5,832 k-points and Methfessel–Paxton smearing of 0.2 eV. All values are from plane waves to 600 eV and the PAW datasets Zr_sv_GW and C_GW_new. Stresses were corrected for the basis's Pulay stress. An optimiser of ours relaxed whatever the load's symmetry leaves free, until what was left should change the stress by about 1% or 0.02 GPa, though a point, even the peak, can be some 6% high where the crystal is about to give way. The highest point was then nudged, within that symmetry, and relaxed again more tightly. A fall of under 2% or 0.12 GPa isn't counted as a peak. The peak is the highest calculated point, so its strain can be off by half a step, and its stress can be about 2% low. The runs had no spin, and at the highest stress a start from parallel moments found no lower state. r²SCAN's path was tested near its highest stress, and further back if it was unstable there. The test took the phonons by finite displacements (Phonopy), at the 16 wavevectors of a supercell of 32 atoms with 192 k-points, and long waves in every direction from the elastic constants under that stress. It misses instabilities at other wavevectors, and any that has healed by that strain. Wavevectors are in the conventional cell's reciprocal vectors. There is no spin–orbit coupling, zero-point motion or temperature.", "known_errors": "On the cases calculated so far, the main method missed its check against published measurements, most of them taken from abstracts or at second hand: a crystal's lowest limit in shear differed from the stress at an indenter's first pop-in by 38% (1.9 GPa) at the median of 22 crystals, and was the higher in 12, and the order was right in 83% of the pairs whose measurements differ by over 30%. In a sample of cases, a finer k-mesh with less smearing moved most peaks by under 1%, but several metals' by up to 7%. Where a curve pauses, the mesh can also decide whether that pause counts as the first peak, and so change the value severalfold. Single points in a second code, our DFT code, on the same structures gave most peak stresses within 2%, and all over 1 GPa within 6%. A metal's first slope is less certain than its peak. ", "peak_stress_GPa": {"r2SCAN": 28.6, "PBEsol": 27.5, "RPBE": 25.9}, "agreement": "The methods span 2.7 GPa, or 10% of their mean size.", "strain_at_the_peak_percent": {"r2SCAN": 24.5, "PBEsol": 28.0, "RPBE": 24.5}, "how_the_path_ends": {"r2SCAN, PBEsol and RPBE": "The stress passes through a smooth peak."}, "earlier_instability": "In r²SCAN no tested phonon or long wave is clearly unstable at a strain of 24.5%, where the stress is 100% of its highest.", "peak_stress_over_modulus_under_this_load_r2SCAN": 0.175, "unstrained_crystal": {"space_group": "Fm-3m (225)", "conventional_cell_to_which_the_indices_refer": {"r2SCAN": {"a_ang": 4.712}, "PBEsol": {"a_ang": 4.671}, "RPBE": {"a_ang": 4.734}}, "modulus_under_this_load_from_the_elastic_constants_r2SCAN_GPa": 164, "the_same_from_a_parabola_through_the_path's_first_three_points_r2SCAN_GPa": 164, "structure_r2SCAN": {"cell_ang": [[1.666, 1.666, 2.356], [1.666, -1.666, 2.356], [3.332, 0.0, 0.0]], "atoms_ang": ["Zr 0.000 0.000 0.000", "C 3.332 0.000 2.356"]}}, "path_r2SCAN": {"columns": ["strain_percent", "stress_GPa", "energy_meV_per_atom", "volume_change_percent", "strain_along_z_percent", "the_Zr–C_bond_that_stretches_most_ang"], "rows": ["0.0 | 0.0 | 0.0 | 0.0 | 0.0 | 2.356", "1.4 | 2.29 | 1.3 | 0.0 | 0.0 | 2.356", "3.5 | 5.73 | 8.2 | 0.0 | 0.0 | 2.358", "7.0 | 11.4 | 32.8 | 0.0 | 0.1 | 2.365", "10.5 | 16.6 | 73.2 | -0.1 | 0.3 | 2.376", "14.0 | 21.1 | 128.1 | -0.1 | 0.6 | 2.392", "17.5 | 24.9 | 195.9 | -0.1 | 1.0 | 2.415", "21.0 | 27.4 | 273.3 | 0.0 | 1.6 | 2.445", "24.5 | 28.6 | 356.6 | 0.2 | 2.5 | 2.484", "28.0 | 28.5 | 441.0 | 0.6 | 3.5 | 2.527", "31.5 | 27.3 | 522.4 | 1.1 | 4.6 | 2.575"]}, "tests_of_stability_r2SCAN": {"columns": ["strain_percent", "lowest_phonon", "stiffness_of_the_softest_long_wave_GPa"], "rows": ["24.5 | 1.82 THz at q = (0, 0, 1) | 10.2"]}, "path_PBEsol_strain_percent_and_stress_GPa": "0.0 0.0; 1.4 2.15; 3.5 5.37; 7.0 10.7; 10.5 15.6; 14.0 19.9; 17.5 23.4; 21.0 26.0; 24.5 27.3; 28.0 27.5; 31.5 26.7", "path_RPBE_strain_percent_and_stress_GPa": "0.0 0.0; 1.4 2.08; 3.5 5.21; 7.0 10.3; 10.5 15.0; 14.0 19.2; 17.5 22.6; 21.0 24.8; 24.5 25.9; 28.0 25.8; 31.5 24.8", "at_the_highest_stress_r2SCAN": {"space_group": "C2/m (12)", "stresses_xx_yy_zz_yz_xz_xy_GPa_tension_positive": [0.01, -0.01, 0.02, 0.0, 28.6, 0.0], "bonds_in_the_cell_with_their_lengths_unstrained_and_here_ang": ["2 Zr–C: 2.36 to 2.48", "4 Zr–C: 2.36 to 2.33"], "structure": {"cell_ang": [[2.18, 1.693, 2.416], [2.18, -1.693, 2.416], [3.205, 0.0, 0.0]], "atoms_ang": ["Zr 0.000 0.000 0.000", "C 3.782 0.000 2.416"]}}, "run_times": ["r²SCAN relaxation of the crystal, in VASP (2 atoms): 137 s on 16 vCPUs (AMD EPYC).", "r²SCAN relaxations along the path, in VASP, 2 runs (2 atoms): 339 to 1,289 s each on 16 vCPUs (AMD EPYC).", "r²SCAN single point at the peak, and a trial of moments, in VASP (2 atoms): 547 s on 16 vCPUs (Intel Xeon).", "r²SCAN phonons and stiffness of the unstrained crystal, in VASP (32 atoms): 1,185 s on 32 vCPUs (Intel Xeon).", "r²SCAN phonons and stiffness of the strained crystal, in VASP (32 atoms): 3,387 s on 32 vCPUs (Intel Xeon).", "PBEsol relaxation of the crystal, in VASP (2 atoms): 30 s on 16 vCPUs (Intel Xeon).", "PBEsol relaxations along the path, in VASP (2 atoms): 626 s on 16 vCPUs (Intel Xeon).", "RPBE relaxation of the crystal, in VASP (2 atoms): 32 s on 16 vCPUs (AMD EPYC).", "RPBE relaxations along the path, in VASP (2 atoms): 716 s on 16 vCPUs (AMD EPYC)."]}